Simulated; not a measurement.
{"formula": "Ti10Sb7", "space_group": "P-31m", "property": "Bader charges", "method": {"name": "r²SCAN, with Bader's analysis of the density", "program": "our DFT code", "known_error": "In our tests on over 100 crystals, our DFT code's and VASP's mean charges of an element differed by 0.01 e in the median, and by about 0.3 e at most, in perchlorates, where our DFT code's match a calculation with all the electrons."}, "notes": ["Sites are numbered by element in the order of the structure's list, and are given only where an element's atoms differ by 0.05 e or more.", "A Bader charge is not an oxidation state: in a salt it's usually smaller, and in an alloy it also counts how the atoms share the space.", "Our own script averages the atoms' charges, and gives any maximum of the density on a bond between two like atoms of a non-metal or metalloid to those atoms.", "Electrons between the atoms, as in an electride, count as an atom's unless the density has a maximum there.", "The values leave out spin–orbit coupling."], "structure": {"cell": {"a": 8.179, "c": 5.547}, "sites": [["Ti", "2c", "1/3", "2/3", 0], ["Ti", "2d", "1/3", "2/3", 0.5], ["Ti", "6k", 0.2684, 0, 0.273], ["Sb", "1a", 0, 0, 0], ["Sb", "6k", 0.3874, 0, 0.752]], "relaxed_in": "r²SCAN", "starting_structure": "a guess, made by putting other elements into another crystal's structure, and relaxing or resizing it with learned potentials"}, "values": {"mean_charges_e": {"Ti": 1.07, "Sb": -1.53}, "charges_of_unlike_sites_e": {"Ti1": 0.99, "Ti2": 0.97, "Ti3": 1.13, "Sb1": -1.28, "Sb2": -1.57}, "mean_basin_volumes_Å3": {"Ti": 12.4, "Sb": 28.2}}, "ground_state": {"method": "r²SCAN", "program": "our DFT code", "energy_above_hull_meV_per_atom": 0, "magnetic_order": "none"}, "run_times": {"this_property": ["Our DFT code, r²SCAN single point with Bader charges (17 atoms, 324 k-points): 22 s on 16 vCPUs (AMD EPYC)."]}}